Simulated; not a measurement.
{"title": "V dissolved in ordered TiAlN₂", "series": ["Guests in ordered TiAlN₂, between the sites", "Guests in ordered TiAlN₂, on the Al site", "Guests in ordered TiAlN₂, on the Ti site", "V in conducting nitrides, between the sites", "V in conducting nitrides, on a metal's site"], "method": "Plane-wave PAW DFT in our DFT code, in a neutral periodic cell of the ideal crystal, of fixed size, at 0 K, with no zero-point energy or spin–orbit coupling. The learned potential PET-OMat-S 1.0 proposed starting structures, and gives none of the values. r²SCAN relaxed them with quicker settings: a 2×2×2 k-mesh, a smearing of 0.2 eV, coarser grids, larger cores for a host's late metals, and plane waves that fade out around 390 eV. r²SCAN's energies are single points at those structures, on a 6×6×6 mesh (interpolated from a coarser one) with that cutoff at 510 eV and a search for lower electronic and magnetic states, and are extrapolated from a smearing of 0.1 eV to none. PBEsol, RPBE and optB86b-vdW gave single points on the coarse mesh, with spin only where r²SCAN has moments and with those structures stretched to each one's own lattice, and take r²SCAN's correction for the mesh.", "definitions": "A solution energy is that of putting one guest atom in the crystal, and is positive where that costs energy. The guest comes from body-centred cubic V. A removed host atom joins its own pure element (hexagonal close-packed Ti; face-centred cubic Al; N₂ gas), so energies for different sites aren't for one equilibrium. A relaxation volume is by how much the defect would swell the crystal at a fixed shape (which the bulk modulus also assumes), from the cell's pressure. The strain energy is roughly what that swelling would take off the solution energy, and hasn't been taken off.", "known_errors": "These solution energies haven't been checked against measurements. In tests, a final mesh 1.6 times as dense moved 9 solution energies by 0.03 eV on average (0.9% of their size, and 0.06 eV at most). Cells of twice the size moved 15 solution energies by 0.05 eV on average (1.4% of their size, and 0.19 eV at most). VASP in our DFT code's place moved 9 solution energies by 0.01 eV on average (0.3% of their size, and 0.03 eV at most).", "doubts": ["Some of these results are doubtful; see the notes after them."], "host": {"name": "ordered TiAlN₂", "structure": "rock salt with its two metals in the γ-LiFeO₂ order, as a model of the random alloy", "space_group": "I4_1/amd (141)", "r²SCAN lattice constants, Å": [4.155, 4.155, 8.316], "r²SCAN bulk modulus, GPa": 278, "supercell": "128 sites, at least 11.75 Å from their images", "formation energy, eV per atom": {"r²SCAN": -1.56, "PBEsol": -1.51, "RPBE": -1.14, "optB86b-vdW": -1.54}, "r²SCAN mean Bader charges, e": {"Ti": 1.85, "Al": 2.54, "N": -2.19}}, "sites": {"on the Ti site": {"solution energy, eV": {"against pure Ti": {"r²SCAN": 0.94, "PBEsol": 1.3, "RPBE": 1.16, "optB86b-vdW": 1.29}}, "agreement": "r²SCAN, PBEsol, RPBE and optB86b-vdW put it from 0.94 to 1.30 eV, a spread of 38% of r²SCAN's value.", "in r²SCAN": {"guest's nearest atoms' distances, Å": {"N": [2.09, 2.09, 2.09, 2.09, 2.17, 2.18]}, "guest's Bader charge, e": 1.56, "guest's Bader volume, Å³": 8.1, "guest's moment, μB": 1.69, "relaxation volume, Å³": -0.7, "those distances in the perfect crystal, Å": {"N": [2.08, 2.08, 2.08, 2.08, 2.18, 2.18]}, "guest's distance from the site, Å": 0.0, "largest move of a host atom, Å": 0.02, "strain energy of the fixed cell, eV": 0.0, "atoms around the guest (x y z from it, Å)": "N 0.00 -2.09 -0.10; N 0.00 2.09 -0.10; N -2.09 0.00 0.10; N 2.09 0.00 0.10; N 0.00 0.00 2.17; N 0.00 0.00 -2.18; Al -2.06 2.06 0.00; Al -2.06 -2.06 0.00; Al 2.06 -2.06 0.00; Al 2.06 2.06 0.00; Ti 0.00 -2.07 2.07; Ti 0.00 2.07 2.07; Al -2.07 0.00 2.07; Al 2.07 0.00 2.07; Al 0.00 2.07 -2.07; Al 0.00 -2.07 -2.07; Ti -2.07 0.00 -2.07; Ti 2.07 0.00 -2.07"}}, "on the Al site": {"solution energy, eV": {"against pure Al": {"r²SCAN": -0.55, "PBEsol": -0.58, "RPBE": -0.5, "optB86b-vdW": -0.5}}, "agreement": "r²SCAN, PBEsol, RPBE and optB86b-vdW put it from -0.58 to -0.50 eV, a spread of 15% of r²SCAN's value.", "in r²SCAN": {"guest's nearest atoms' distances, Å": {"N": [2.07, 2.07, 2.15, 2.15, 2.15, 2.15]}, "guest's Bader charge, e": 1.51, "guest's Bader volume, Å³": 8.2, "guest's moment, μB": 1.2, "relaxation volume, Å³": 0.9, "guest's moment in the other methods, μB": {"PBEsol": 0.0, "RPBE": 0.0, "optB86b-vdW": 0.0}, "those distances in the perfect crystal, Å": {"N": [1.98, 1.98, 2.08, 2.08, 2.08, 2.08]}, "guest's distance from the site, Å": 0.0, "largest move of a host atom, Å": 0.09, "strain energy of the fixed cell, eV": 0.0, "atoms around the guest (x y z from it, Å)": "N 0.00 0.00 2.07; N 0.00 0.00 -2.07; N -2.15 0.00 -0.12; N 0.00 2.15 0.12; N 2.15 0.00 -0.12; N 0.00 -2.15 0.12; Ti 2.04 0.00 2.02; Ti -2.04 0.00 2.02; Ti 0.00 -2.04 -2.03; Ti 0.00 2.04 -2.03; Ti -2.04 -2.04 0.00; Ti 2.04 -2.04 0.00; Ti -2.04 2.04 0.00; Ti 2.04 2.04 0.00; Al 0.00 2.10 2.09; Al 0.00 -2.10 2.09; Al -2.09 0.00 -2.09; Al 2.09 0.00 -2.09"}}, "added, as an interstitial": {"solution energy, eV": {"r²SCAN": 8.43, "PBEsol": 8.07, "RPBE": 7.77, "optB86b-vdW": 7.96}, "agreement": "r²SCAN, PBEsol, RPBE and optB86b-vdW put it from 7.77 to 8.43 eV, a spread of 8% of r²SCAN's value.", "in r²SCAN": {"form": "The guest is on a site of Al, 0.52 Å from its centre. An atom of Al (2.2 Å from the guest) lies off the sites, 1.79 Å from an atom of N.", "guest's nearest atoms' distances, Å": {"N": [1.95, 1.97, 1.97, 2.21, 2.53], "Al": [2.22], "Ti": [2.38]}, "guest's Bader charge, e": 1.16, "guest's Bader volume, Å³": 8.6, "guest's moment, μB": 0.38, "relaxation volume, Å³": 20.6, "atoms around the guest (x y z from it, Å)": "N -1.92 -0.38 0.02; N 0.37 1.91 0.28; N 0.31 -0.35 -1.91; N 0.39 -0.21 2.16; Al 1.37 -1.32 1.14; Ti -1.68 1.68 0.14; N 2.50 -0.39 0.07; Ti 0.34 1.72 -1.87; N 0.35 -2.54 0.32; Al -1.81 -0.36 -1.96; Ti -1.72 -0.34 2.17; Al 0.34 1.79 2.25; Ti 2.42 1.76 0.15; Ti -1.79 -2.43 0.14; Ti 0.33 -2.43 -1.91; Al 2.44 -0.35 -1.92; N -1.76 1.73 -2.02; N -1.74 1.74 2.33", "strain energy of the fixed cell, eV": 0.32}}}, "notes_on_the_results": {"doubts": ["With the quicker settings r²SCAN also found a structure 0.14 eV under the lowest interstitial, in which the defect has come apart or disordered the host. It isn't counted."]}, "run_times": ["r²SCAN relaxation of the perfect supercell, in our DFT code (128 atoms): 61 s on 16 vCPUs (AMD EPYC).", "r²SCAN single points at the full cutoff, on the fine mesh with a search for lower electronic states, and on the coarse mesh, in our DFT code (128 atoms): 960 s on 16 vCPUs (AMD EPYC).", "single points in PBEsol, RPBE, optB86b-vdW, in our DFT code (128 atoms): 77 s on 8 vCPUs (AMD EPYC).", "relaxations of a reference crystal or molecule in each functional, in our DFT code, 10 runs (1 to 8 atoms): 6 to 107 s each on 8 vCPUs (AMD EPYC, Intel Xeon).", "a search for single sites' forms with the learned potential PET-OMat-S 1.0, which only proposes structures, 2 runs (128 atoms): 79 to 86 s each on 4 vCPUs (AMD EPYC).", "r²SCAN relaxations of one site, in our DFT code, 2 runs (128 atoms): 187 to 250 s each on 8 vCPUs (AMD EPYC 9755, Intel Xeon 6975P-C).", "r²SCAN single points at the full cutoff, on the fine mesh with a search for lower electronic states, and on the coarse mesh, in our DFT code, 7 runs (128 to 129 atoms): 26 to 74 s each on one H100.", "single points in PBEsol, RPBE, optB86b-vdW, in our DFT code, 3 runs (128 to 129 atoms): 20 to 76 s each on one H100.", "a search for forms and paths with the learned potential PET-OMat-S 1.0, which only proposes structures (129 atoms): 1,560 s on 8 vCPUs (AMD EPYC).", "a stretch of the search for the lowest path, which is many r²SCAN relaxations and elastic bands, in our DFT code (129 atoms): 1,121 s on one H100."]}